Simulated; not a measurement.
{"formula": "Y2Mn7B3", "space_group": "P6/mmm", "property": "magnetocrystalline anisotropy and orbital moments", "method": {"name": "r²SCAN with spin–orbit coupling, in the projected form, by second variation, summed by tetrahedra, without the spins' canting", "program": "dft", "known_error": "On 20 ferromagnetic metals in our tests, given their measured structures and orders, it had the measured easy direction for 16 and the anisotropy constant within a factor of two for 10, but another order can reverse its sign. r²SCAN has no unique form for spins that can tilt. On 60 random magnets with small cells, in the DFT code but with smearing, older PAW data and coarser k-meshes, the spin–orbit part in its multicollinear form, which we trust less, differed from the projected form's by a median of 21%, and had the other sign for 6."}, "notes": ["The anisotropy is for 0 K, and includes the dipolar energy. We haven't tested the orbital moments against measurements.", "The remaining notes are on the crystal's structure and ground state.", "r²SCAN can give a metal moments that are too large, or that the real one lacks, and can choose the wrong order.", "r²SCAN's large moments on Mn made several metals' volumes over 5% too large in our tests."], "caution": "The crystal's structure or ground state is in some doubt; see the notes after the results.", "structure": {"cell": {"a": 5.275, "c": 13.207}, "sites": [["Y", "1a", 0, 0, 0], ["Y", "1b", 0, 0, 0.5], ["Y", "2e", 0, 0, 0.2657], ["Mn", "2c", "1/3", "2/3", 0], ["Mn", "6i", 0.5, 0, 0.1595], ["Mn", "6i", 0.5, 0, 0.3862], ["B", "2d", "1/3", "2/3", 0.5], ["B", "4h", "1/3", "2/3", 0.2729]], "relaxed_in": "r²SCAN", "starting_structure": "a guess, made by putting other elements into another crystal's structure, and relaxing or resizing it with learned potentials"}, "values": {"anisotropy_constant_MJ_per_m3": -1.66, "anisotropy_energy_meV_per_magnetic_atom": -0.24, "easy_plane_at_right_angles_to": "c", "direction_is_clear_of_the_k_point_error": true, "field_that_turns_it_out_of_the_plane_T": 5.4, "spin_magnetisation_T": 0.77, "orbital_moments_μB": {"spins along c": {"Y1": -0.001, "Y2": 0.004, "Y3": 0.004, "Mn1": 0.001, "Mn2": 0.009, "Mn3": 0.016}, "spins along a": {"Y1": -0.005, "Y2": 0.0, "Y3": -0.004, "Mn1": 0.01, "Mn2": 0.01, "Mn3": 0.011}}}, "ground_state": {"method": "r²SCAN", "program": "dft", "energy_above_hull_meV_per_atom": 66, "magnetic_order": "ferrimagnetic", "kind_of_order_is_decided_in_this_method": false}, "notes_on_the_results": {"notes": ["In the calculated order, spins are opposed in all of the Mn1–Mn2 pairs at 2.60 Å and in none of the Mn2–Mn2 pairs at 2.64 Å. An element's sites are numbered as they come in the structure. The real crystal's pattern can be another.", "Spin–orbit coupling is added to the collinear state by second variation. In r²SCAN the spin moments within atomic spheres are Y1 −0.17, Y2 −0.17, Y3 −0.15, Mn1 −3.58, Mn2 2.61, Mn3 2.11, B1 −0.20, B2 −0.23 μB.", "The spins lie in the plane at right angles to c. Along c they cost 0.236 meV per magnetic atom more, so K = −1.66 MJ/m³, to within about 0.04 from the k-points and how they are summed.", "In meV per magnetic atom, the energy along a less that along c is made of −0.150 from spin–orbit coupling in second variation with smearing, −0.012 from removing the smearing and −0.073 from the dipolar fields between the atoms (without a sample's shape). Half the change in each element's spin–orbit energy is Y −0.004, Mn −0.146, B +0.000. That splits what two elements cause together equally between them, and would add up to the first part if second order were exact.", "Orbital moments are means over a site's atoms, projected on orthogonalised (Löwdin) atomic orbitals, in second variation, and positive where parallel to the atom's spin.", "As a magnet it has no easy axis, and so no magnetic hardness.", "The dipolar part is summed over the spin density of the run without spin–orbit coupling. It leaves out each atom's field on itself, taking an atom to be all the points that lie nearest to it. With touching spheres as the atoms, it would be −0.072 meV per magnetic atom, in place of −0.073.", "In its projected form, r²SCAN sees the spin density only along the direction that is being tested, so a tilt of the spins away from that direction has no exchange field. Symmetry lets the spins cant when they lie along some of these directions. The projected form leaves out the energy of that canting, which can exceed the whole anisotropy, and reverse its sign.", "The finest k-mesh has 1,176 points. The directions' energies are summed on it by tetrahedra, which have no smearing but converge more slowly with the k-mesh. The density, the spin and orbital moments and the elements' shares have a Gaussian smearing of 0.1 eV. The PAW data and the cutoff, of 528 eV, are the defaults of the DFT code.", "The remaining notes are on the crystal's structure and ground state.", "The magnetic order is undecided, since the runs disagree on how the lowest states rank."]}, "run_times": {"this_property": ["r²SCAN single point (24 atoms, 147 k-points, spin-polarised): 92 s on 4 vCPUs (Intel Xeon).", "NumPy and SciPy, dipolar sum over the spin density: 35 s on 4 vCPUs (Intel Xeon).", "r²SCAN single point with force-theorem magnetic anisotropy, continued from the converged state (24 atoms, 147 k-points, 1,176-point k-mesh for the non-self-consistent bands, spin-polarised): 14 min on 4 vCPUs (Intel Xeon).", "Together these used 64 vCPU-minutes."]}}